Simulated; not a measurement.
{"material": "P4/mmm NbRu(111) on P-4m2 InGaAs₂(001) [zincblende (100)]", "family": "metals on semiconductors and insulators", "design": {"substrate": "InGaAs2", "film": "NbRu", "fit": 1}, "method": "One abrupt interface between two stoichiometric slabs in vacuum, at 0 K, with the film strained to the substrate. Indices are on the axes of each space group's standard setting. Each crystal was relaxed beforehand in r²SCAN+rVV10 in VASP. The learned potential PET-MAD ranked its faces and endings, and with D3 chose the arrangement, and but for magnetic metals and some other magnets set the film's thinning and inner displacements and each slab's far face, which DFT holds as they are. r²SCAN+rVV10 in our DFT code (PAW, 480 eV, dipole correction) relaxed up to 6 Å on each side of the interface, and the same atoms of each slab alone, for up to three pairs of endings. The values are those of the pair with the highest work of separation less the cost of its two cuts, which is the potential's less what the bare slabs gain in DFT. Band edges are those of the unstrained bulk crystals in HSE06, plus any spin–orbit shift from r²SCAN in VASP, lined up by the atoms' potentials in each slab's middle, and followed to the interface along any field there.", "check_against_measurements": {"summary": "The barriers were compared with published measurements on 249 pairs, whatever face was measured and with a pair's two barriers related by its measured gap, and were 0.45 eV off for electrons and 0.53 for holes (root mean square), with the largest misses on wide gaps. Their differences between two substrates under one metal beat predicting none, though for electrons only narrowly without the gaps of over 5 eV, but those between two metals on one substrate didn't: they were 0.44 eV off against 0.38, though 70% of those measured at 0.2 eV or more had the right sign. The works were compared with those of 62 pairs, mostly from liquid drops on ceramics or glass and then raised by 28% (the median by which the solid metals' calculated surface energies exceed their liquids' measured surface tensions), and were 0.76 J/m² too high on average, most of all on nitrides, SiC and diamond, and their differences were worse than predicting none (1.04 against 0.54 J/m²). The dipole is unchecked. Where two metals' barriers were calculated to differ by 0.65 eV or more, the measured difference was typically a third of that, so a ranking of metals is the calculation's, and may not hold in real contacts. The 25 electron barriers that were calculated at 0.6 eV or less, with 1.5 eV or more for holes, were 0.5 eV too low on average. About a fifth of the library was added after this comparison: most of its magnets, ordered alloys and semimetals, every crystal of over 24 atoms, and those with Pr, Nd or a noble gas. Eleven electron barriers with those metals, seven of them Cr's, were then 0.77 eV off, or 0.43 without Cr on BN, which was 2.2 eV too low. Three more were stopped unfinished.", "properties": {"electron barrier": {"bar": "missed, with an error in a change of substrate of 0.63 eV, against a bar of 0.40 and 1.31 for predicting no change", "least_change_taken_as_resolved": "0.65 eV"}, "hole barrier": {"bar": "missed, with an error in a change of substrate of 0.80 eV, against a bar of 0.40 and 1.71 for predicting no change", "least_change_taken_as_resolved": "0.8 eV"}}, "failed": {"a barrier's change between two metals on one substrate": "an error of 0.44 eV, against a bar of 0.40 and 0.38 for predicting no change", "work of separation": "an error in a change of 1.04 J/m², against a bar of 0.45 and 0.54 for predicting no change"}}, "warnings": ["Under this face, InGaAs₂'s ordered cell has planes with unlike shares of In and Ga, where a random alloy's are alike. So its bare levels and the values belong to this ordering and ending, and needn't be the alloy's.", "InGaAs₂ is a small ordered cell, which stands for a crystal whose mixed atoms are usually disordered. Its gap and band edges may differ from a random one's by a few tenths of an eV.", "Nothing tests how far the two crystals would react in time, or whether this interface could be grown. Other faces, endings or oxygen contents can give very different values."], "caution": "Some of these results are doubtful; see the notes after them.", "substrate": {"formula": "InGaAs2", "space_group": "P-4m2", "lattice_lengths_A": [4.129, 4.129, 5.929], "face": "(001)", "cells_in_the_ending": 2, "outer_planes_before_relaxing": "In, As₂ at 1.6 Å, Ga₂ at 3.0 Å", "on_the_relaxed_bare_face": "each element's outermost atom lies at a depth of 0.0 Å for In, 0.3 Å for As and 1.8 Å for Ga", "hse06_gap_eV": 0.56, "r2scan_rvv10_gap_without_spin_orbit_coupling_eV": 0.33, "spin_orbit_coupling_included": true, "bare_ionisation_energy_eV": 4.55, "bare_electron_affinity_eV": 3.99}, "film": {"formula": "NbRu", "space_group": "P4/mmm", "lattice_lengths_A": [3.039, 3.039, 3.399], "face": "(111)", "cells_in_the_ending": 1, "outer_planes_before_relaxing": "Ru, Nb at 0.9 Å, Ru at 1.8 Å, Nb at 2.7 Å", "on_the_relaxed_bare_face": "each element's outermost atom lies at a depth of 0.0 Å for Ru and 0.5 Å for Nb", "note": "The lattice lengths are the unstrained crystal's, and the bare levels the strained film's.", "bare_work_function_eV": 4.38}, "fit": "4 cells of NbRu(111) on 4 of InGaAs₂(001), with [1-10] along [010], in 68.2 Å² and 120 atoms; the film is strained by +2.7% and −3.9% in the plane and +1.4% along its normal", "values": {"electron_barrier_eV": 0.02, "hole_barrier_eV": 0.54, "work_of_separation_J_per_m2": 2.88, "shortest_distance_across_A": 2.43, "interface_dipole_eV": 0.37}, "standard_errors": {"work_of_separation_J_per_m2": 0.03, "electron_barrier_eV": 0.2, "hole_barrier_eV": 0.2, "interface_dipole_eV": 0.68, "shortest_distance_across_A": 0.05}, "definitions": {"electron_barrier_eV": "The substrate's conduction edge less the Fermi level.", "hole_barrier_eV": "The Fermi level less the substrate's valence edge.", "work_of_separation_J_per_m2": "The energy to part the interface into two relaxed slabs, with the film still strained.", "shortest_distance_across_A": "The shortest distance between an atom of the substrate and one of the film.", "interface_dipole_eV": "How far joining raises the film's levels against the substrate's, from where a common vacuum level puts them.", "standard_errors": "Rough allowances for tied endings, a field in a slab, charge in r²SCAN's bands or a semimetal's gap on the k-mesh. They aren't statistical, and leave out the method's own error."}, "search": ["the learned potential PET-MAD, with D3's dispersion, relaxed 64 placings of 4 pairs of endings, and has a work of separation of 2.91 J/m² for this one", "InGaAs₂(001) is made neutral by a partly filled outer plane, and ends, before relaxing and in 2 cells of its face, in In, As₂ at 1.6 Å, Ga₂ at 3.0 Å", "NbRu ends, before relaxing and in one cell of its face, in Ru, Nb at 0.9 Å, Ru at 1.8 Å, Nb at 2.7 Å", "InGaAs₂'s indices are on its ordered cell's axes, and its (001) is the (100) face of its parent zincblende"], "other_endings": ["in the same DFT with InGaAs₂ ending in Ga, As₂ at 1.4 Å, In₂ at 3.0 Å and NbRu ending in Nb, Ru at 0.9 Å, Nb at 1.8 Å, Ru at 2.7 Å, which ranks 0.00 J/m² behind: electron barrier 0.03 eV, hole barrier 0.52 eV, dipole −0.94 eV and work of separation 2.93 J/m², with a bare ionisation energy of 4.89 eV for InGaAs₂, a bare work function of 3.43 eV for NbRu and Ru–As nearest across (its joined cell's furthest atom, of As, moved 2.81 Å; less sure, for charge in r²SCAN's own bands, a rearranged joined cell and a rearranged bare slab)", "in the same DFT with InGaAs₂ ending in Ga, As₂ at 1.4 Å, In₂ at 3.0 Å, which ranks 0.01 J/m² behind: electron barrier −0.05 eV, hole barrier 0.61 eV, dipole +0.11 eV and work of separation 2.83 J/m², with a bare ionisation energy of 4.89 eV for InGaAs₂ and Ru–Ga nearest across (its joined cell's furthest atom, of As, moved 1.24 Å; less sure, for charge in r²SCAN's own bands, a negative barrier, a rearranged joined cell, a rearranged bare slab and the start of a reaction or of mixing)", "another pair of endings ties with the first, in this ranking or in the potential's alone, so its values could have come first"], "bonding": "shortest distance across 2.43 Å (Ru–As, the film's atom first); contacts within 1.17 times their covalent radii and 0.7 Å of both atoms' shortest: Ru–As 8.8 per nm² at 2.43–2.50 Å, Ru–In 11.7 per nm² at 2.74–2.82 Å, Nb–As 8.8 per nm² at 2.76–3.10 Å, Ru–Ga 2.9 per nm² at 2.99–3.00 Å, Nb–In 5.9 per nm² at 3.07–3.10 Å", "structure": {"cell_A": [[0.0, 8.257, 0.0], [-8.257, 0.0, 0.0], [0.0, 0.0, 48.0]], "symbols": "In As As Ga Ga As As In In As As Ga Ga As As In In As As Ga Ga As As In In As As Ga Ga As As In In As As Ga Ga As As In In As As Ga Ga As As In In As As Ga Ga As As In In As As Ga Ga As As In Nb Ru Nb Ru Nb Ru Nb Ru Nb Ru Nb Ru Nb Ru Nb Ru Nb Ru Nb Ru Nb Ru Nb Ru Nb Ru Nb Ru Nb Ru Nb Ru Nb Ru Nb Ru Nb Ru Nb Ru Nb Ru Nb Ru Nb Ru Nb Ru Nb Ru Nb Ru Nb Ru Nb Ru", "substrate_atoms": 64, "positions_from_the_learned_potential_A": [[-0.0, 0.0, 6.9], [-8.26, 5.79, 7.15], [-8.26, 2.47, 7.15], [-2.07, 6.19, 8.6], [-2.06, 2.06, 8.6], [-6.18, 4.13, 10.0], [-2.08, 4.13, 10.0], [0.0, 0.0, 11.6], [0.0, 4.13, 11.6], [0.0, 6.19, 13.2], [0.0, 2.06, 13.2], [-2.06, 6.19, 14.56], [-2.06, 2.06, 14.56], [-6.19, 4.13, 15.92], [-2.06, 4.13, 15.92], [0.0, 0.0, 17.53], [0.0, 4.13, 17.53], [0.0, 6.19, 19.13], [0.0, 2.06, 19.13], [-2.06, 6.19, 20.49], [-2.06, 2.06, 20.49], [-6.19, 4.13, 21.85], [-2.06, 4.13, 21.85], [0.0, 0.0, 23.45], [0.0, 4.13, 23.45], [-8.14, 6.12, 24.98], [-0.05, 2.07, 25.18], [-1.93, 6.36, 26.27], [-2.12, 2.05, 26.69], [-5.0, 4.95, 28.24], [-2.5, 4.39, 27.63], [-0.01, 3.13, 28.38], [-4.13, 4.13, 6.9], [-4.13, 1.66, 7.15], [-4.13, 6.6, 7.15], [-6.19, 2.06, 8.6], [-6.19, 6.19, 8.6], [-2.05, 8.26, 10.0], [-6.2, 8.26, 10.0], [-4.13, 4.13, 11.6], [-4.13, 0.0, 11.6], [-4.13, 2.06, 13.2], [-4.13, 6.19, 13.2], [-6.19, 2.06, 14.56], [-6.19, 6.19, 14.56], [-2.06, 0.0, 15.92], [-6.19, 0.0, 15.92], [-4.13, 4.13, 17.53], [-4.13, 0.0, 17.53], [-4.13, 2.06, 19.13], [-4.13, 6.19, 19.13], [-6.19, 2.06, 20.49], [-6.19, 6.19, 20.49], [-2.06, 0.0, 21.85], [-6.19, 0.0, 21.85], [-4.13, 4.13, 23.45], [-4.13, 0.0, 23.45], [-4.19, 2.06, 25.18], [-4.01, 6.26, 24.98], [-6.24, 2.08, 26.7], [-6.05, 6.04, 26.27], [-0.87, 7.43, 28.24], [-6.63, 7.99, 27.63], [-4.13, 0.99, 28.39], [-3.55, 7.21, 41.1], [-6.37, 7.21, 40.3], [-4.98, 1.02, 39.62], [-7.71, 1.02, 38.59], [-6.2, 7.22, 37.64], [-4.78, 1.02, 36.75], [-7.46, 1.03, 35.8], [-5.99, 7.22, 34.88], [-4.52, 0.87, 33.96], [-7.43, 1.04, 33.19], [-5.82, 7.46, 32.04], [-4.17, 1.05, 31.16], [-7.23, 0.79, 30.05], [-5.31, 7.05, 29.51], [-7.68, 5.15, 41.1], [-2.24, 5.15, 40.3], [-0.85, 7.21, 39.62], [-3.58, 7.21, 38.59], [-2.07, 5.15, 37.64], [-0.65, 7.22, 36.75], [-3.33, 7.22, 35.8], [-1.86, 5.15, 34.88], [-0.42, 7.09, 33.92], [-2.91, 7.19, 32.88], [-1.69, 4.92, 32.05], [-0.34, 7.31, 31.36], [-2.9, 7.1, 30.24], [-1.18, 5.33, 29.52], [-3.55, 3.09, 41.1], [-6.37, 3.09, 40.3], [-4.98, 5.15, 39.62], [-7.71, 5.15, 38.59], [-6.2, 3.09, 37.64], [-4.78, 5.15, 36.75], [-7.46, 5.15, 35.8], [-5.99, 3.09, 34.88], [-4.55, 5.29, 33.92], [-7.04, 5.18, 32.89], [-5.82, 2.84, 32.08], [-4.47, 5.06, 31.36], [-7.03, 5.28, 30.24], [-5.75, 3.01, 29.49], [-7.68, 1.02, 41.1], [-2.24, 1.02, 40.3], [-0.85, 3.09, 39.62], [-3.58, 3.09, 38.59], [-2.07, 1.02, 37.64], [-0.65, 3.09, 36.75], [-3.33, 3.09, 35.8], [-1.86, 1.03, 34.88], [-0.39, 3.24, 33.96], [-3.3, 3.08, 33.19], [-1.69, 1.28, 32.09], [-0.04, 3.07, 31.16], [-3.09, 3.33, 30.05], [-1.61, 1.11, 29.49]], "relaxed_positions_A": [[-0.0, 0.0, 6.9], [-8.26, 5.79, 7.15], [-8.26, 2.47, 7.15], [-2.07, 6.19, 8.6], [-2.06, 2.06, 8.6], [-6.18, 4.13, 10.0], [-2.08, 4.13, 10.0], [0.0, 0.0, 11.6], [0.0, 4.13, 11.6], [0.0, 6.19, 13.2], [0.0, 2.06, 13.2], [-2.06, 6.19, 14.56], [-2.06, 2.06, 14.56], [-6.19, 4.13, 15.92], [-2.06, 4.13, 15.92], [0.0, 0.0, 17.53], [0.0, 4.13, 17.53], [0.0, 6.19, 19.13], [0.0, 2.06, 19.13], [-2.06, 6.19, 20.49], [-2.06, 2.06, 20.49], [-6.19, 4.13, 21.85], [-2.06, 4.13, 21.85], [0.0, 0.0, 23.45], [0.0, 4.13, 23.45], [-8.13, 6.14, 24.97], [-0.05, 2.06, 25.18], [-1.92, 6.34, 26.28], [-2.1, 2.08, 26.74], [-5.07, 4.99, 28.3], [-2.42, 4.39, 27.65], [0.02, 3.14, 28.43], [-4.13, 4.13, 6.9], [-4.13, 1.66, 7.15], [-4.13, 6.6, 7.15], [-6.19, 2.06, 8.6], [-6.19, 6.19, 8.6], [-2.05, 8.26, 10.0], [-6.2, 8.26, 10.0], [-4.13, 4.13, 11.6], [-4.13, 0.0, 11.6], [-4.13, 2.06, 13.2], [-4.13, 6.19, 13.2], [-6.19, 2.06, 14.56], [-6.19, 6.19, 14.56], [-2.06, 0.0, 15.92], [-6.19, 0.0, 15.92], [-4.13, 4.13, 17.53], [-4.13, 0.0, 17.53], [-4.13, 2.06, 19.13], [-4.13, 6.19, 19.13], [-6.19, 2.06, 20.49], [-6.19, 6.19, 20.49], [-2.06, 0.0, 21.85], [-6.19, 0.0, 21.85], [-4.13, 4.13, 23.45], [-4.13, 0.0, 23.45], [-4.18, 2.07, 25.18], [-4.01, 6.25, 24.97], [-6.22, 2.05, 26.74], [-6.05, 6.04, 26.28], [-0.94, 7.39, 28.3], [-6.54, 7.99, 27.65], [-4.11, 0.98, 28.43], [-3.59, 7.22, 41.15], [-6.4, 7.22, 40.35], [-5.01, 1.02, 39.67], [-7.74, 1.03, 38.64], [-6.24, 7.22, 37.69], [-4.82, 1.03, 36.8], [-7.5, 1.03, 35.85], [-6.02, 7.22, 34.93], [-4.54, 0.92, 34.0], [-7.42, 1.03, 33.2], [-5.81, 7.42, 32.12], [-4.17, 1.05, 31.21], [-7.27, 0.75, 30.1], [-5.28, 7.07, 29.6], [-7.72, 5.15, 41.15], [-2.28, 5.15, 40.35], [-0.88, 7.22, 39.67], [-3.61, 7.22, 38.64], [-2.11, 5.16, 37.69], [-0.69, 7.22, 36.8], [-3.37, 7.22, 35.85], [-1.89, 5.16, 34.93], [-0.46, 7.12, 33.98], [-2.97, 7.22, 32.98], [-1.68, 4.96, 32.12], [-0.33, 7.3, 31.42], [-2.88, 7.12, 30.33], [-1.15, 5.31, 29.61], [-3.59, 3.09, 41.15], [-6.4, 3.09, 40.35], [-5.01, 5.15, 39.67], [-7.74, 5.15, 38.64], [-6.24, 3.09, 37.69], [-4.82, 5.16, 36.8], [-7.5, 5.16, 35.85], [-6.02, 3.09, 34.93], [-4.58, 5.26, 33.98], [-7.1, 5.16, 32.98], [-5.83, 2.85, 32.14], [-4.46, 5.08, 31.42], [-7.01, 5.26, 30.33], [-5.73, 3.01, 29.53], [-7.72, 1.02, 41.15], [-2.28, 1.02, 40.35], [-0.88, 3.09, 39.67], [-3.61, 3.09, 38.64], [-2.11, 1.03, 37.69], [-0.69, 3.09, 36.8], [-3.37, 3.09, 35.85], [-1.89, 1.03, 34.93], [-0.41, 3.2, 34.0], [-3.29, 3.09, 33.2], [-1.7, 1.27, 32.14], [-0.04, 3.07, 31.21], [-3.15, 3.37, 30.11], [-1.6, 1.12, 29.53]], "largest_force_eV_per_A": 0.049}, "notes_on_the_results": {"known_limit": "Against measurements of liquid metals on crystals with a gap, this method's works of separation did worse than predicting no change. They are those of ideal, clean faces, and can be many times the measured ones, above all on diamond, SiC and nitrides. ", "warnings": ["InGaAs₂'s bare levels, and so the dipole, are those of its partly filled plane, and may be far from a real surface's. So may the line-up, where the crystals hardly bond.", "The Fermi level has reached r²SCAN's own conduction band, whose carriers hold it back, so the barriers are less sure. The edges are read just behind the relaxed atoms.", "The joined cell has rearranged, moving an atom of As in InGaAs₂ by 1.5 Å, and another search could end elsewhere.", "The crystals have begun to react or mix, and the values include that. These atoms have lost at least half of their shortest bonds to their own crystal, and are bonded to the other: 2 As of InGaAs₂ (from In to Ru) and 2 In of InGaAs₂ (from As to Ru)."]}, "run_times": ["structure search with the learned potential PET-MAD and D3 (120 atoms): 367 s on 16 vCPUs (AMD EPYC).", "r²SCAN+rVV10 potentials and edges of a bulk crystal in our DFT code (4 atoms): 6 s on 16 vCPUs (AMD EPYC).", "HSE06 band edges of a bulk crystal in our DFT code (4 atoms): 7 s on 16 vCPUs (AMD EPYC).", "r²SCAN+rVV10 relaxation of a slab in our DFT code, 7 runs (56 to 120 atoms): 51 to 357 s each on 16 vCPUs (AMD EPYC, Intel Xeon).", "r²SCAN+rVV10 single point of a slab in our DFT code, 7 runs (56 to 120 atoms): 55 to 651 s each on 16 vCPUs (AMD EPYC, Intel Xeon)."]}